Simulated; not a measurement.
{"film": "amorphous In–Ga–Sn oxide (In:Ga:Sn = 4:1:1)", "defect": "an oxygen vacancy", "series": "Oxygen vacancies in amorphous In–Ga–Sn oxide (In:Ga:Sn = 4:1:1), from site to site", "method": "Plane-wave PAW DFT in our DFT code, at the one k-point (¼, ¼, ¼) and at the film's own fixed lattice. r²SCAN found the structures, with the middle of a smooth cutoff at 330 eV in the searches and then at 540 eV. HSE06, DD-PBE0 and HISS are single points at those structures, at 510 eV. DD-PBE0 has 1/ε∞ = 0.254 of exact exchange, by the film's calculated ε∞, and HISS is a double range-separated hybrid. An even number of electrons was relaxed without spin, and then tested for a lower magnetic state in r²SCAN, but in the hybrids only at saddles with a narrow gap. \"HSE06, relaxed\" is no single point, but has each structure converged again in HSE06. At each charge DFT relaxed starting structures about the site, and for a full shell that stayed there a learned potential proposed more. The lowest form at the site was taken, which needn't be the lowest in the cell. Where hops were searched, it then settled, step by step, into any lower minimum that it reaches with its electrons kept, either over less than 0.2 eV or, if that minimum is no hop away, by a way no higher than its lowest hop. Values are for the settled form unless they say otherwise. A vacancy lies at that O site of the perfect film which is left over when all O are matched to those by the least movement, so it can move while trapped electrons stay on some of the same metals. An ionised one often settles at another site, and its main level then includes that move. Annealing, which wasn't done, would let an ionised one find lower sites and the glass close up further about it, and so raise its levels. Where no other start held two electrons, some moved metals or an O by 1 to 3 Å to make room for them, and how fast such a form arises is unknown. A hop moves an O or H by over 1.5 Å to another site, or changes what an H is bonded to. It keeps any trapped electrons at every minimum and saddle on its way, and in r²SCAN has a barrier back of at least 0.15 eV. Its barrier is r²SCAN's highest saddle over the start, with no zero-point energy or correction for images. Where it has several, those within 0.1 eV of that one were tested too, and some lower ones, as where its prefactor is large. Its rate adds the waiting time over any of them that lengthens the wait by a quarter or more in some method. An untested one may still be the slowest. A rate is along that one way, and counts no time in any minimum but the start. A hop's end may fall further. A single hop may be undone, so these aren't the activation energies of diffusion. Climbing-image nudged elastic bands (NEBs) ran towards the likeliest neighbouring minima. A saddle was sought at each hump, and any that converged was relaxed down both sides, until saddles, or NEBs with no hump, joined the two ends, or a few rounds had run. The lowest hops found are given, with each sort of end in turn. Rates are from harmonic transition-state theory with quantum modes and no thermal expansion, times Skodje and Truhlar's tunnelling factor for a parabolic barrier. A prefactor is one saddle's rate divided by exp(−barrier/kT), so it includes the zero-point energy, which the barrier leaves out. Every method's rate has r²SCAN's prefactor, in which any other mode within 15 cm⁻¹ of zero counts as 15. The modes are the whole cell's, at the lower cutoff. Structures and charges are r²SCAN's. A metal counts as bonded to O and to H within 2.65 and 2.45 Å for In, 2.35 and 2.2 Å for Ga and 2.6 and 2.35 Å for Sn. A bond to O is broken or made if it passes that by 0.15 Å on both sides. Coordinates are in Å from the O, the vacant site, the H or the middle of two H.", "film's_making": "The film is modelled by 6 cubic and periodic cells of 155 atoms, with no surface and no hydrogen of their own. They're fully oxidised (In at +3, Ga at +3, Sn at +4), so no cation dopes them, and they have no carriers. A learned potential cooled each from a melt, at 30 K/ps from 1,900 to 700 K, at no pressure. Its cations began mixed at random, and cells so small can't show whether they would separate. r²SCAN relaxed the cells to zero pressure, though a cube keeps a shear stress, mostly of 1 to 2 GPa, and aged them: it put a vacancy (neutral, and +2) or a proton at each O, or a hydride beside each metal atom, relaxed, undid that and relaxed again, and kept forms that were over 0.04 eV lower with no O–O or metal–metal bond. A wider search can still find lower ones. A sputtered or ALD film isn't made so, and its structure may differ.", "known_errors": "A random sample of defects was repeated, across some tens of amorphous oxides of In or Sn with various other cations. At the same structures, 55 r²SCAN barriers differed in VASP by 0.04 eV (root mean square; 5% of their mean). Against the RPA at the same structures, 227 barriers differed by 14% of their mean in r²SCAN, 8% in HSE06, 7% in DD-PBE0 and 18% in HISS (root mean squares). On average r²SCAN's were 7% lower, and HISS's 7% higher. The following tests are of the same methods in amorphous In–Ga–Zn oxides, and not in this film. At 34 sites r²SCAN's search was repeated with twice the effort and another seed. Of their 50 lowest barriers, 37 stayed within 0.05 eV. The rest moved by a median of 24%, and three several-fold, mostly as the defect began in another form. At the full cutoff and with opposite finite differences, 12 hops' r²SCAN prefactors moved by 0.08 of a decade (root mean square; 20%), but the harmonic approximation itself wasn't tested. Converged again in cells eight times as large, in r²SCAN at the lower cutoff, 61 barriers moved by 0.10 eV (root mean square; 12% of their mean), and most where the defect rearranges the film widely. Nine more had saddles whose filled level lay over r²SCAN's conduction edge or within 0.3 eV of it, and at least four of those ionised. Even with their electrons kept at the defect, the nine fell by 25% on average (17% in HSE06 at those structures), and two by over 75%. ", "lab_check": "Nothing that this method gives for defects in this film has been checked against measurements. Against six measured amorphous oxides with Sn or Mg, HSE06's gaps were on average 31% too narrow, and HISS's and DD-PBE0's 12 and 15% off (root mean squares). What follows is of the same method in oxides of In, Ga and Zn alone. We found no measured barrier or rate that is known to be this defect's, so these values are unchecked. Models of films' anneals and transistors' drift that were built on like calculations have missed their tests against measurements.", "cell": {"atoms": "In40 Ga10 Sn10 O95", "side_Å": 12.57, "film's_density_g/cm³": 6.61}, "site": "cell 6, site 113 (In2Sn), an O that was chosen at random, apart from its cell's others", "charges": [{"charge": "+2", "start": {"vacant_O_site_in_the_perfect_film,_which_isn't_the_chosen_one": {"its_metals_(and_how_many_O_each_has)": "Sn at 2.08 Å (6 O), In at 2.15 Å (6 O), In at 2.21 Å (6 O), In at 2.21 Å (7 O)", "Bader_charge_e": -1.3, "electron's_potential_energy_over_the_mean_at_O_eV": 0.22}}, "search": "19 relaxations at neighbouring places, 25 NEBs and 31 saddles", "hops": [{"hop": "the vacancy moves", "saddles_on_the_way": 1, "film's_change": {"furthest_move": "O by 2.05 Å", "move_over_0.5_Å": "3 O and 1 Sn", "bonds_broken": "1 In–O and 1 Sn–O", "bonds_made": "1 In–O and 2 Sn–O"}, "saddle": {"its_unstable_mode_moves_most": "O", "moving_O's_metals": "In at 1.99 Å (6 O), In at 2.07 Å (6 O)", "atoms_within_3.5_Å_of_the_moving_O_xyz": "O 0.00 0.00 0.00; In 0.64 0.43 -1.84; In -0.62 0.13 1.97; In -2.45 1.10 -0.29; O -2.45 -0.54 1.00; In 2.59 -0.45 1.04; O 1.32 0.50 2.46; O -1.57 0.80 -2.28; O 2.68 0.74 -0.89; O -0.35 -2.35 2.08; O 0.86 -1.81 -2.50; O 0.94 2.74 -1.59; In -2.03 -2.62 0.74; O -2.16 1.80 1.92", "imaginary_wavenumber_cm⁻¹": 169}, "end": {"metals_about_the_emptied_site": "In4"}, "end_over_the_start_eV": {"r²SCAN": -0.34, "HSE06": -0.39, "DD-PBE0": -0.39, "HISS": -0.49, "HSE06, relaxed": -0.39}, "barrier_eV": {"r²SCAN": 0.43, "HSE06": 0.42, "DD-PBE0": 0.42, "HISS": 0.4, "HSE06, relaxed": 0.42}, "barrier's_range_across_methods": {"eV": 0.03, "percent_of_their_mean": 6}, "zero-point_change_eV": 0.0, "rates": {"100 °C": {"prefactor_THz": 3.7, "log10_of_the_rate_per_second": {"r²SCAN": 6.8, "HSE06": 6.9, "DD-PBE0": 6.9, "HISS": 7.1, "HSE06, relaxed": 6.8}, "range_in_decades": 0.3}, "250 °C": {"prefactor_THz": 3.8, "log10_of_the_rate_per_second": {"r²SCAN": 8.4, "HSE06": 8.5, "DD-PBE0": 8.5, "HISS": 8.7, "HSE06, relaxed": 8.5}, "range_in_decades": 0.2}, "400 °C": {"prefactor_THz": 3.9, "log10_of_the_rate_per_second": {"r²SCAN": 9.4, "HSE06": 9.5, "DD-PBE0": 9.4, "HISS": 9.6, "HSE06, relaxed": 9.4}, "range_in_decades": 0.2}}}, {"hop": "the vacancy moves", "saddles_on_the_way": 3, "at_the_highest": "a rearrangement on the way", "film's_change": {"furthest_move": "O by 2.62 Å", "move_over_0.5_Å": "6 O, 2 Sn and 1 In", "bonds_broken": "3 In–O and 3 Sn–O", "bonds_made": "4 In–O and 3 Sn–O"}, "saddle": {"its_unstable_mode_moves_most": "O", "moving_O's_metals": "Sn at 2.01 Å (5 O), In at 2.28 Å (6 O), In at 2.53 Å (6 O)", "atoms_within_3.5_Å_of_the_moving_O_xyz": "O 0.00 0.00 0.00; Sn 1.14 0.33 1.62; In -0.15 1.37 -1.82; In 0.55 -1.91 -1.56; O -0.75 0.02 2.60; Sn -2.37 0.17 1.32; O 1.38 -0.04 -2.34; O -2.07 -1.75 0.93; O -2.00 0.36 -2.09; O 2.87 0.41 0.61; O 0.96 2.28 2.10; O -1.64 2.67 -1.13; O 2.67 -1.92 -1.09; O -1.48 -2.47 -1.97", "imaginary_wavenumber_cm⁻¹": 81}, "end": {"metals_about_the_emptied_site": "InSn2"}, "end_over_the_start_eV": {"r²SCAN": 0.13, "HSE06": 0.07, "DD-PBE0": 0.07, "HISS": -0.01, "HSE06, relaxed": 0.06}, "barrier_eV": {"r²SCAN": 0.95, "HSE06": 1.05, "DD-PBE0": 1.06, "HISS": 1.18, "HSE06, relaxed": 1.03}, "barrier's_range_across_methods": {"eV": 0.23, "percent_of_their_mean": 22}, "zero-point_change_eV": -0.02, "other_saddles_that_slow_it": [{"over_r²SCAN's_highest_eV": {"r²SCAN": 0.0, "HSE06": -0.06, "DD-PBE0": -0.06, "HISS": -0.12}, "imaginary_wavenumber_cm⁻¹": 86, "zero-point_change_eV": -0.01, "prefactor_THz": {"100 °C": 2.1, "250 °C": 2.0, "400 °C": 2.0}}], "rates": {"100 °C": {"prefactor_THz": 3.1, "log10_of_the_rate_per_second": {"r²SCAN": -0.7, "HSE06": -1.8, "DD-PBE0": -1.9, "HISS": -3.4, "HSE06, relaxed": -1.5}, "range_in_decades": 2.8}, "250 °C": {"prefactor_THz": 2.8, "log10_of_the_rate_per_second": {"r²SCAN": 3.0, "HSE06": 2.2, "DD-PBE0": 2.1, "HISS": 1.1, "HSE06, relaxed": 2.4}, "range_in_decades": 1.9}, "400 °C": {"prefactor_THz": 2.7, "log10_of_the_rate_per_second": {"r²SCAN": 5.0, "HSE06": 4.4, "DD-PBE0": 4.3, "HISS": 3.5, "HSE06, relaxed": 4.6}, "range_in_decades": 1.4}}, "notes": ["Its rates count the other saddle given too, while the barrier and the prefactor beside them are those of r²SCAN's highest alone. A height over it is from single points at both saddles, as the search left them, with spin tested only at a narrow gap. Relaxed HSE06 takes HSE06's."]}, {"hop": "the vacancy moves", "saddles_on_the_way": 2, "film's_change": {"furthest_move": "O by 2.66 Å", "move_over_0.5_Å": "5 O, 1 In and 1 Sn", "bonds_broken": "3 In–O and 2 Sn–O", "bonds_made": "4 In–O and 3 Sn–O"}, "saddle": {"its_unstable_mode_moves_most": "O", "moving_O's_metals": "In at 2.13 Å (5 O), In at 2.20 Å (5 O), In at 2.31 Å (6 O)", "atoms_within_3.5_Å_of_the_moving_O_xyz": "O 0.00 0.00 0.00; In -1.93 -0.56 -0.71; In -0.24 0.40 2.15; In 1.37 -0.80 -1.68; O -0.61 -1.12 -2.43; O -2.34 -0.33 1.39; O 0.56 2.31 1.51; Sn -0.18 2.86 -0.29; O 3.18 -0.30 -0.93; O -2.05 2.56 0.66; In 0.24 -3.31 0.65; O 2.57 0.15 2.30", "imaginary_wavenumber_cm⁻¹": 95}, "end": {"metals_about_the_emptied_site": "In4"}, "end_over_the_start_eV": {"r²SCAN": 0.49, "HSE06": 0.44, "DD-PBE0": 0.43, "HISS": 0.35, "HSE06, relaxed": 0.43}, "barrier_eV": {"r²SCAN": 0.95, "HSE06": 1.04, "DD-PBE0": 1.05, "HISS": 1.15, "HSE06, relaxed": 1.04}, "barrier's_range_across_methods": {"eV": 0.2, "percent_of_their_mean": 19}, "zero-point_change_eV": -0.02, "rates": {"100 °C": {"prefactor_THz": 1.4, "log10_of_the_rate_per_second": {"r²SCAN": -0.7, "HSE06": -1.9, "DD-PBE0": -2.0, "HISS": -3.4, "HSE06, relaxed": -1.9}, "range_in_decades": 2.7}, "250 °C": {"prefactor_THz": 1.3, "log10_of_the_rate_per_second": {"r²SCAN": 2.9, "HSE06": 2.1, "DD-PBE0": 2.0, "HISS": 1.0, "HSE06, relaxed": 2.1}, "range_in_decades": 1.9}, "400 °C": {"prefactor_THz": 1.3, "log10_of_the_rate_per_second": {"r²SCAN": 5.0, "HSE06": 4.3, "DD-PBE0": 4.2, "HISS": 3.5, "HSE06, relaxed": 4.3}, "range_in_decades": 1.5}}}]}, {"charge": "0", "start": {"vacant_O_site_in_the_perfect_film": {"its_metals_(and_how_many_O_each_has)": "Sn at 2.02 Å (6 O), In at 2.11 Å (6 O), In at 2.17 Å (6 O)", "Bader_charge_e": -1.31, "electron's_potential_energy_over_the_mean_at_O_eV": 0.21}, "trapped_electrons": {"of_the_highest_filled_level": "Sn with 5 O has 17% (and gains 0.65 e), In with 5 O has 10% (and gains 0.28 e)", "closest_of_those_metals": "Sn–In at 3.39 Å, against 3.76 in the perfect film"}}, "search": "13 relaxations at neighbouring places, 9 NEBs and 8 saddles", "ionising": "It can give electrons to the conduction band. In r²SCAN the lowest such way found has its top 0.00 eV over the start. That is only an upper bound, and has no rate, since the band lies well over its true edge at this k-point.", "hops": "None with a converged saddle and its electrons trapped all the way was found within about 3.5 eV, which doesn't show that there is none.", "notes": ["The search went on past any minimum in which its electrons stayed on the same two metals, or in the same lone pair of a Sn, Sb or Ge, and counted that as its own site."]}], "note_on_the_runs": "A run of rough relaxations has up to four, with the time of all and the steps of the longest.", "run_times": ["rough r²SCAN relaxations of a search, in our DFT code, 10 runs (154 atoms): 60 to 2,208 s each on 4 vCPUs (AMD EPYC, Intel Xeon).", "rough r²SCAN bands, with their saddles and descents, in our DFT code, 34 runs (154 atoms): 273 to 3,169 s each on 4 vCPUs (AMD EPYC, Intel Xeon).", "r²SCAN saddle search and single point, in our DFT code, 3 runs (154 atoms): 394 to 561 s each on 8 vCPUs (Intel Xeon).", "single points in HSE06, DD-PBE0, HISS, with the search for lower states, in our DFT code, 6 runs (154 atoms): 37 to 52 s each on one H100.", "HSE06 saddle search and single point, in our DFT code, 3 runs (154 atoms): 28 to 36 s each on one H100.", "r²SCAN relaxation and single point, in our DFT code, 4 runs (154 atoms): 154 to 551 s each on 8 vCPUs (AMD EPYC, Intel Xeon).", "HSE06 relaxation and single point, in our DFT code, 3 runs (154 atoms): 22 to 23 s each on one H100.", "the whole cell's rough r²SCAN force constants, by finite differences, in our DFT code, 5 runs (154 atoms): 147 to 188 s each on one H100.", "single points in r²SCAN, HSE06, DD-PBE0, HISS, with the search for lower states, in our DFT code, 2 runs (154 atoms): 58 to 96 s each on one H100."]}